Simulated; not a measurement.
{"material": "P6/mmm CoSn(0001) on P-4m2 HgCdTe₂(100) [zincblende (110)]", "family": "metals on semiconductors and insulators", "design": {"substrate": "HgCdTe2", "film": "CoSn", "fit": 1}, "method": "One abrupt interface between two stoichiometric slabs in vacuum, at 0 K, with the film strained to the substrate. Indices are on the axes of each space group's standard setting. Each crystal was relaxed beforehand in r²SCAN+rVV10 in VASP. The learned potential PET-MAD ranked its faces and endings, and with D3 chose the arrangement, and but for magnetic metals and some other magnets set the film's thinning and inner displacements and each slab's far face, which DFT holds as they are. r²SCAN+rVV10 in our DFT code (PAW, 480 eV, dipole correction) relaxed up to 6 Å on each side of the interface, and the same atoms of each slab alone, for up to three pairs of endings. The values are those of the pair with the highest work of separation less the cost of its two cuts, which is the potential's less what the bare slabs gain in DFT. Band edges are those of the unstrained bulk crystals in HSE06, plus any spin–orbit shift from r²SCAN in VASP, lined up by the atoms' potentials in each slab's middle, and followed to the interface along any field there.", "check_against_measurements": {"summary": "The barriers were compared with published measurements on 249 pairs, whatever face was measured and with a pair's two barriers related by its measured gap, and were 0.45 eV off for electrons and 0.53 for holes (root mean square), with the largest misses on wide gaps. Their differences between two substrates under one metal beat predicting none, though for electrons only narrowly without the gaps of over 5 eV, but those between two metals on one substrate didn't: they were 0.44 eV off against 0.38, though 70% of those measured at 0.2 eV or more had the right sign. The works were compared with those of 62 pairs, mostly from liquid drops on ceramics or glass and then raised by 28% (the median by which the solid metals' calculated surface energies exceed their liquids' measured surface tensions), and were 0.76 J/m² too high on average, most of all on nitrides, SiC and diamond, and their differences were worse than predicting none (1.04 against 0.54 J/m²). The dipole is unchecked. Where two metals' barriers were calculated to differ by 0.65 eV or more, the measured difference was typically a third of that, so a ranking of metals is the calculation's, and may not hold in real contacts. The 25 electron barriers that were calculated at 0.6 eV or less, with 1.5 eV or more for holes, were 0.5 eV too low on average. About a fifth of the library was added after this comparison: most of its magnets, ordered alloys and semimetals, every crystal of over 24 atoms, and those with Pr, Nd or a noble gas. Eleven electron barriers with those metals, seven of them Cr's, were then 0.77 eV off, or 0.43 without Cr on BN, which was 2.2 eV too low. Three more were stopped unfinished.", "properties": {"electron barrier": {"bar": "missed, with an error in a change of substrate of 0.63 eV, against a bar of 0.40 and 1.31 for predicting no change", "least_change_taken_as_resolved": "0.65 eV"}, "hole barrier": {"bar": "missed, with an error in a change of substrate of 0.80 eV, against a bar of 0.40 and 1.71 for predicting no change", "least_change_taken_as_resolved": "0.8 eV"}}, "failed": {"a barrier's change between two metals on one substrate": "an error of 0.44 eV, against a bar of 0.40 and 0.38 for predicting no change", "work of separation": "an error in a change of 1.04 J/m², against a bar of 0.45 and 0.54 for predicting no change"}}, "known_limit": "Against measurements of liquid metals on crystals with a gap, this method's works of separation did worse than predicting no change. They are those of ideal, clean faces, and can be many times the measured ones, above all on diamond, SiC and nitrides.", "warnings": ["Spin–orbit coupling may close or invert HgCdTe₂'s gap, which these edges don't allow for, so they may be out by a few tenths of an eV.", "Under this face, HgCdTe₂'s ordered cell has planes with unlike shares of Hg and Cd, where a random alloy's are alike. So its bare levels and the values belong to this ordering and ending, and needn't be the alloy's.", "CoSn is taken to have no magnetic order, and so has no spin here, whether or not r²SCAN would give it a moment.", "HgCdTe₂ is a small ordered cell, which stands for a crystal whose mixed atoms are usually disordered. Its gap and band edges may differ from a random one's by a few tenths of an eV.", "Nothing tests how far the two crystals would react in time, or whether this interface could be grown. Other faces, endings or oxygen contents can give very different values."], "caution": "Some of these results are doubtful; see the notes after them.", "substrate": {"formula": "HgCdTe2", "space_group": "P-4m2", "lattice_lengths_A": [4.609, 4.609, 6.555], "face": "(100)", "cells_in_the_ending": 1, "outer_planes_before_relaxing": "HgTe, CdTe at 2.3 Å", "on_the_relaxed_bare_face": "each element's outermost atom lies at a depth of 0.0 Å for Te, 0.8 Å for Hg and 2.4 Å for Cd", "hse06_gap_eV": 0.43, "r2scan_rvv10_gap_without_spin_orbit_coupling_eV": 0.29, "spin_orbit_coupling_included": true, "bare_ionisation_energy_eV": 5.2, "bare_electron_affinity_eV": 4.77}, "film": {"formula": "CoSn", "space_group": "P6/mmm", "lattice_lengths_A": [5.231, 5.231, 4.174], "face": "(0001)", "cells_in_the_ending": 1, "outer_planes_before_relaxing": "Co₃Sn, Sn₂ at 2.1 Å", "on_the_relaxed_bare_face": "each element's outermost atom lies at a depth of 0.0 Å for Sn and 0.3 Å for Co", "note": "The lattice lengths are the unstrained crystal's, and the bare levels the strained film's.", "bare_work_function_eV": 4.75}, "fit": "5 cells of CoSn(0001) on 4 of HgCdTe₂(100), with [1-100] along [010], in 120.8 Å² and 170 atoms; the film is strained by +1.7% and +0.2% in the plane and −0.5% along its normal", "values": {"electron_barrier_eV": -0.42, "hole_barrier_eV": 0.86, "work_of_separation_J_per_m2": 1.72, "shortest_distance_across_A": 2.42, "interface_dipole_eV": 0.4}, "standard_errors": {"electron_barrier_eV": 0.46, "hole_barrier_eV": 0.46, "interface_dipole_eV": 0.44}, "definitions": {"electron_barrier_eV": "The substrate's conduction edge less the Fermi level.", "hole_barrier_eV": "The Fermi level less the substrate's valence edge.", "work_of_separation_J_per_m2": "The energy to part the interface into two relaxed slabs, with the film still strained.", "shortest_distance_across_A": "The shortest distance between an atom of the substrate and one of the film.", "interface_dipole_eV": "How far joining raises the film's levels against the substrate's, from where a common vacuum level puts them.", "standard_errors": "Rough allowances for tied endings, a field in a slab, charge in r²SCAN's bands or a semimetal's gap on the k-mesh. They aren't statistical, and leave out the method's own error."}, "search": ["the learned potential PET-MAD, with D3's dispersion, relaxed 48 placings of 6 pairs of endings, and has a work of separation of 1.83 J/m² for this one", "HgCdTe₂ ends, before relaxing and in one cell of its face, in HgTe, CdTe at 2.3 Å", "CoSn ends, before relaxing and in one cell of its face, in Co₃Sn, Sn₂ at 2.1 Å", "HgCdTe₂'s indices are on its ordered cell's axes, and its (100) is the (110) face of its parent zincblende"], "other_endings": ["in the same DFT with HgCdTe₂ ending in CdTe, HgTe at 2.3 Å, which ranks 0.00 J/m² behind: electron barrier −0.08 eV, hole barrier 0.51 eV, dipole +0.16 eV and work of separation 1.72 J/m², with a bare ionisation energy of 5.10 eV for HgCdTe₂ and Co–Te nearest across (its joined cell's furthest atom, of Te, moved 2.24 Å; less sure, for charge in r²SCAN's own bands, a negative barrier, a rearranged joined cell and the start of a reaction or of mixing)", "in the same DFT with CoSn ending in Sn, Co₃Sn at 2.1 Å (the cut goes through a plane of Sn₂, and leaves it partly filled, with Sn), which ranks 1.02 J/m² behind: electron barrier 0.10 eV, hole barrier 0.33 eV, dipole −0.25 eV and work of separation 0.75 J/m², with a bare work function of 4.62 eV for CoSn and Co–Hg nearest across (its joined cell's furthest atom, of Hg, moved 2.67 Å; less sure, for charge in r²SCAN's own bands, a rearranged joined cell and the start of a reaction or of mixing)", "another pair of endings ties with the first, in this ranking or in the potential's alone, so its values could have come first"], "bonding": "shortest distance across 2.42 Å (Co–Te, the film's atom first); contacts within 1.17 times their covalent radii and 0.7 Å of both atoms' shortest: Co–Te 9.9 per nm² at 2.42–2.70 Å, Co–Hg 9.9 per nm² at 2.56–2.70 Å", "structure": {"cell_A": [[-9.218, 0.0, 0.0], [-4.609, -13.11, 0.0], [0.0, 0.0, 48.0]], "symbols": "Cd Te Hg Te Cd Te Hg Te Cd Te Hg Te Cd Te Hg Te Cd Te Hg Te Cd Te Hg Te Cd Te Hg Te Cd Te Hg Te Cd Te Hg Te Cd Te Hg Te Cd Te Hg Te Cd Te Hg Te Cd Te Hg Te Cd Te Hg Te Cd Te Hg Te Cd Te Hg Te Cd Te Hg Te Cd Te Hg Te Cd Te Hg Te Cd Te Hg Te Sn Sn Co Co Co Sn Sn Sn Co Co Co Sn Sn Sn Co Co Co Sn Sn Sn Co Co Co Sn Sn Sn Co Co Co Sn Sn Sn Co Co Co Sn Sn Sn Co Co Co Sn Sn Sn Co Co Co Sn Sn Sn Co Co Co Sn Sn Sn Co Co Co Sn Sn Sn Co Co Co Sn Sn Sn Co Co Co Sn Sn Sn Co Co Co Sn Sn Sn Co Co Co Sn Sn Sn Co Co Co Sn", "substrate_atoms": 80, "positions_from_the_learned_potential_A": [[-6.91, -3.71, 8.01], [-9.21, -5.04, 7.19], [-9.22, -6.44, 9.61], [-6.91, -1.58, 9.78], [-6.91, -3.28, 12.03], [-9.22, -4.91, 12.03], [-9.22, -6.56, 14.34], [-6.91, -1.65, 14.34], [-6.91, -3.28, 16.64], [-9.22, -4.91, 16.64], [-9.22, -6.56, 18.94], [-6.91, -1.65, 18.94], [-6.91, -3.28, 21.25], [-9.22, -4.91, 21.25], [-9.22, -6.56, 23.55], [-6.91, -1.65, 23.55], [-7.02, -3.0, 26.04], [-9.06, -5.03, 25.99], [-7.35, -5.54, 28.32], [-7.24, -1.01, 28.37], [-2.3, -3.71, 8.01], [-4.61, -5.04, 7.19], [-4.61, -6.44, 9.61], [-2.3, -1.58, 9.78], [-2.3, -3.28, 12.03], [-4.61, -4.91, 12.03], [-4.61, -6.56, 14.34], [-2.3, -1.65, 14.34], [-2.3, -3.28, 16.64], [-4.61, -4.91, 16.64], [-4.61, -6.56, 18.94], [-2.3, -1.65, 18.94], [-2.3, -3.28, 21.25], [-4.61, -4.91, 21.25], [-4.61, -6.56, 23.55], [-2.3, -1.65, 23.55], [-2.17, -3.52, 25.58], [-4.7, -4.77, 25.74], [-4.28, -5.87, 28.24], [-2.32, -3.16, 28.51], [-6.91, -10.26, 8.01], [-9.21, -11.6, 7.19], [-9.22, -12.99, 9.61], [-6.91, -8.14, 9.78], [-6.91, -9.83, 12.03], [-9.22, -11.46, 12.03], [-4.61, 0.0, 14.34], [-6.91, -8.2, 14.34], [-6.91, -9.83, 16.64], [-9.22, -11.46, 16.64], [-4.61, 0.0, 18.94], [-6.91, -8.2, 18.94], [-6.91, -9.83, 21.25], [-9.22, -11.46, 21.25], [-4.61, 0.0, 23.55], [-6.91, -8.2, 23.55], [-7.28, -9.84, 25.77], [-9.35, -11.7, 26.03], [-3.97, -0.26, 28.27], [-8.34, -8.66, 28.41], [-11.52, -10.26, 8.01], [-4.61, -11.6, 7.19], [-4.61, -12.99, 9.61], [-11.52, -8.14, 9.78], [-11.52, -9.83, 12.03], [-4.61, -11.46, 12.03], [0.0, 0.0, 14.34], [-11.52, -8.2, 14.34], [-11.52, -9.83, 16.64], [-4.61, -11.46, 16.64], [0.0, 0.0, 18.94], [-11.52, -8.2, 18.94], [-11.52, -9.83, 21.25], [-4.61, -11.46, 21.25], [0.0, 0.0, 23.55], [-11.52, -8.2, 23.55], [-11.55, -9.93, 25.73], [-4.82, -11.24, 25.67], [-4.46, -11.39, 28.36], [-11.84, -8.53, 28.32], [-4.11, -0.64, 40.81], [-2.55, -3.26, 40.81], [-3.33, -4.58, 38.69], [-10.24, -3.26, 38.69], [-3.34, -1.96, 38.69], [-1.03, -0.65, 38.72], [-4.1, -0.64, 36.62], [-2.55, -3.27, 36.62], [-3.33, -4.58, 34.53], [-10.27, -3.26, 34.57], [-3.34, -1.96, 34.54], [-1.03, -0.64, 34.56], [-4.14, -0.66, 32.48], [-2.57, -3.24, 32.44], [-3.3, -4.55, 30.34], [-10.16, -3.21, 30.48], [-3.33, -1.87, 30.31], [-1.03, -0.58, 30.45], [-8.72, -3.27, 40.81], [-7.16, -5.89, 40.81], [-7.94, -7.2, 38.69], [-5.63, -5.89, 38.69], [-7.94, -4.58, 38.69], [-5.64, -3.27, 38.72], [-8.71, -3.27, 36.62], [-7.16, -5.89, 36.62], [-7.95, -7.21, 34.55], [-5.62, -5.9, 34.54], [-7.94, -4.59, 34.58], [-5.64, -3.28, 34.56], [-8.72, -3.25, 32.58], [-7.16, -5.91, 32.51], [-7.92, -7.19, 30.37], [-5.67, -5.88, 30.45], [-7.97, -4.53, 30.58], [-5.64, -3.3, 30.39], [-8.72, -8.51, 40.81], [-7.16, -11.13, 40.81], [-7.94, -12.44, 38.69], [-5.63, -11.13, 38.69], [-7.94, -9.82, 38.69], [-5.64, -8.51, 38.72], [-8.71, -8.51, 36.62], [-7.16, -11.13, 36.62], [-7.95, -12.46, 34.57], [-5.61, -11.12, 34.57], [-7.95, -9.8, 34.57], [-5.63, -8.51, 34.55], [-8.73, -8.51, 32.43], [-7.17, -11.11, 32.58], [-7.92, -12.39, 30.56], [-5.69, -11.1, 30.57], [-7.91, -9.9, 30.45], [-5.62, -8.52, 30.4], [-4.11, -5.89, 40.81], [-11.77, -8.51, 40.81], [-12.55, -9.82, 38.69], [-10.24, -8.51, 38.69], [-3.34, -7.2, 38.69], [-10.25, -5.89, 38.72], [-4.1, -5.89, 36.62], [-11.77, -8.51, 36.62], [-12.53, -9.81, 34.52], [-10.25, -8.5, 34.51], [-3.32, -7.2, 34.51], [-10.25, -5.89, 34.55], [-4.08, -5.89, 32.43], [-11.75, -8.51, 32.39], [-12.54, -9.86, 30.3], [-10.19, -8.54, 30.15], [-3.28, -7.17, 30.32], [-10.2, -5.85, 30.35], [-4.11, -11.13, 40.81], [-7.16, -0.64, 40.81], [-7.94, -1.96, 38.69], [-5.63, -0.64, 38.69], [-12.55, -12.45, 38.69], [-10.25, -11.13, 38.72], [-4.1, -11.13, 36.62], [-7.16, -0.64, 36.62], [-7.94, -1.94, 34.58], [-5.64, -0.65, 34.55], [-12.54, -12.44, 34.54], [-10.24, -11.13, 34.56], [-4.05, -11.13, 32.46], [-7.16, -0.66, 32.46], [-7.98, -2.03, 30.46], [-5.64, -0.71, 30.35], [-12.53, -12.5, 30.39], [-10.23, -11.19, 30.33]], "relaxed_positions_A": [[-6.91, -3.71, 8.01], [-9.21, -5.04, 7.19], [-9.22, -6.44, 9.61], [-6.91, -1.58, 9.78], [-6.91, -3.28, 12.03], [-9.22, -4.91, 12.03], [-9.22, -6.56, 14.34], [-6.91, -1.65, 14.34], [-6.91, -3.28, 16.64], [-9.22, -4.91, 16.64], [-9.22, -6.56, 18.94], [-6.91, -1.65, 18.94], [-6.91, -3.28, 21.25], [-9.22, -4.91, 21.25], [-9.22, -6.56, 23.55], [-6.91, -1.65, 23.55], [-7.04, -2.98, 26.11], [-9.05, -5.04, 25.95], [-7.34, -5.59, 28.3], [-7.25, -0.98, 28.35], [-2.3, -3.71, 8.01], [-4.61, -5.04, 7.19], [-4.61, -6.44, 9.61], [-2.3, -1.58, 9.78], [-2.3, -3.28, 12.03], [-4.61, -4.91, 12.03], [-4.61, -6.56, 14.34], [-2.3, -1.65, 14.34], [-2.3, -3.28, 16.64], [-4.61, -4.91, 16.64], [-4.61, -6.56, 18.94], [-2.3, -1.65, 18.94], [-2.3, -3.28, 21.25], [-4.61, -4.91, 21.25], [-4.61, -6.56, 23.55], [-2.3, -1.65, 23.55], [-2.19, -3.58, 25.56], [-4.73, -4.78, 25.72], [-4.24, -5.84, 28.25], [-2.32, -3.16, 28.49], [-6.91, -10.26, 8.01], [-9.21, -11.6, 7.19], [-9.22, -12.99, 9.61], [-6.91, -8.14, 9.78], [-6.91, -9.83, 12.03], [-9.22, -11.46, 12.03], [-4.61, 0.0, 14.34], [-6.91, -8.2, 14.34], [-6.91, -9.83, 16.64], [-9.22, -11.46, 16.64], [-4.61, 0.0, 18.94], [-6.91, -8.2, 18.94], [-6.91, -9.83, 21.25], [-9.22, -11.46, 21.25], [-4.61, 0.0, 23.55], [-6.91, -8.2, 23.55], [-7.3, -9.86, 25.79], [-9.33, -11.76, 26.02], [-4.05, -0.33, 28.29], [-8.36, -8.65, 28.4], [-11.52, -10.26, 8.01], [-4.61, -11.6, 7.19], [-4.61, -12.99, 9.61], [-11.52, -8.14, 9.78], [-11.52, -9.83, 12.03], [-4.61, -11.46, 12.03], [0.0, 0.0, 14.34], [-11.52, -8.2, 14.34], [-11.52, -9.83, 16.64], [-4.61, -11.46, 16.64], [0.0, 0.0, 18.94], [-11.52, -8.2, 18.94], [-11.52, -9.83, 21.25], [-4.61, -11.46, 21.25], [0.0, 0.0, 23.55], [-11.52, -8.2, 23.55], [-11.52, -9.96, 25.76], [-4.83, -11.24, 25.66], [-4.38, -11.35, 28.35], [-11.84, -8.5, 28.29], [-4.11, -0.64, 40.81], [-2.56, -3.26, 40.81], [-3.33, -4.57, 38.68], [-10.25, -3.26, 38.68], [-3.34, -1.95, 38.69], [-1.03, -0.64, 38.71], [-4.11, -0.64, 36.61], [-2.56, -3.26, 36.61], [-3.34, -4.57, 34.52], [-10.27, -3.25, 34.56], [-3.34, -1.95, 34.53], [-1.03, -0.63, 34.54], [-4.13, -0.64, 32.45], [-2.57, -3.23, 32.43], [-3.31, -4.53, 30.35], [-10.17, -3.21, 30.47], [-3.32, -1.86, 30.33], [-1.03, -0.58, 30.39], [-8.72, -3.26, 40.81], [-7.16, -5.88, 40.81], [-7.94, -7.19, 38.68], [-5.64, -5.88, 38.68], [-7.95, -4.57, 38.69], [-5.64, -3.26, 38.71], [-8.71, -3.26, 36.61], [-7.16, -5.88, 36.61], [-7.95, -7.21, 34.53], [-5.62, -5.89, 34.53], [-7.94, -4.58, 34.56], [-5.64, -3.27, 34.54], [-8.72, -3.26, 32.56], [-7.17, -5.9, 32.49], [-7.92, -7.17, 30.38], [-5.69, -5.88, 30.42], [-7.96, -4.51, 30.54], [-5.65, -3.27, 30.33], [-8.72, -8.5, 40.81], [-7.16, -11.12, 40.81], [-7.94, -12.44, 38.68], [-5.64, -11.12, 38.68], [-7.95, -9.82, 38.69], [-5.64, -8.5, 38.71], [-8.71, -8.5, 36.61], [-7.16, -11.12, 36.61], [-7.96, -12.45, 34.55], [-5.61, -11.13, 34.55], [-7.95, -9.79, 34.55], [-5.63, -8.51, 34.52], [-8.73, -8.5, 32.41], [-7.17, -11.11, 32.56], [-7.89, -12.34, 30.51], [-5.72, -11.09, 30.52], [-7.89, -9.88, 30.44], [-5.61, -8.51, 30.35], [-4.11, -5.88, 40.81], [-11.77, -8.5, 40.81], [-12.55, -9.81, 38.68], [-10.25, -8.5, 38.68], [-3.34, -7.2, 38.69], [-10.25, -5.88, 38.71], [-4.11, -5.88, 36.61], [-11.77, -8.5, 36.61], [-12.53, -9.81, 34.51], [-10.24, -8.5, 34.49], [-3.32, -7.2, 34.5], [-10.25, -5.88, 34.52], [-4.09, -5.87, 32.41], [-11.75, -8.5, 32.37], [-12.53, -9.83, 30.29], [-10.19, -8.51, 30.16], [-3.29, -7.16, 30.33], [-10.2, -5.81, 30.32], [-4.11, -11.12, 40.81], [-7.16, -0.64, 40.81], [-7.94, -1.95, 38.68], [-5.64, -0.63, 38.68], [-12.55, -12.44, 38.69], [-10.25, -11.13, 38.71], [-4.11, -11.12, 36.61], [-7.16, -0.64, 36.61], [-7.93, -1.94, 34.56], [-5.64, -0.64, 34.54], [-12.54, -12.43, 34.53], [-10.24, -11.13, 34.53], [-4.07, -11.12, 32.43], [-7.16, -0.65, 32.45], [-7.99, -2.02, 30.45], [-5.67, -0.68, 30.37], [-12.55, -12.49, 30.41], [-10.23, -11.17, 30.29]], "largest_force_eV_per_A": 0.017}, "notes_on_the_results": {"warnings": ["The Fermi level has reached r²SCAN's own conduction band, whose carriers hold it back, so the barriers are less sure. The edges are read just behind the relaxed atoms.", "A negative barrier's size isn't reliable, since the edges were corrected after the charge had settled, and the k-mesh misses the band's extremum. It means that there is little or no barrier, and that the other is about the gap.", "The joined cell has rearranged, moving an atom of Hg in HgCdTe₂ by 2.1 Å, and another search could end elsewhere."]}, "run_times": ["structure search with the learned potential PET-MAD and D3 (170 atoms): 444 s on 16 vCPUs (AMD EPYC).", "r²SCAN+rVV10 potentials and edges of a bulk crystal in our DFT code (4 atoms): 4 s on 16 vCPUs (AMD EPYC).", "HSE06 band edges of a bulk crystal in our DFT code (4 atoms): 8 s on 16 vCPUs (AMD EPYC).", "r²SCAN+rVV10 relaxation of a slab in our DFT code, 7 runs (80 to 170 atoms): 73 to 1,127 s each on 16 vCPUs (AMD EPYC).", "r²SCAN+rVV10 single point of a slab in our DFT code, 3 runs (170 atoms): 381 to 589 s each on 60 vCPUs (AMD EPYC, Intel Xeon).", "r²SCAN+rVV10 single point of a slab in our DFT code, 4 runs (80 to 90 atoms): 183 to 336 s each on 16 vCPUs (AMD EPYC, Intel Xeon)."]}